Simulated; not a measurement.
{"formula": "KLi2VS4", "space_group": "Ama2", "property": "band gap", "method": {"name": "HSE06, without phonons or spin–orbit coupling, but for the values that name the coupling", "program": "dft", "known_error": "We have no test on such crystals, and in our tests on other compounds of early transition metals HSE06 was usually wider than the measured gap, mostly an edge of absorption, by 0.4 to 1.0 eV."}, "notes": ["Coordinates of k are in the reciprocal axes of the conventional cell."], "values": {"band_gap_eV": 2.45, "gap_type": "direct", "valence_top_at": "zone-boundary point k = (0, 1, 0)", "conduction_bottom_at": "zone-boundary point k = (0, 1, 0)", "least_direct_gap_eV": 2.45, "band_gap_with_spin_orbit_eV": 2.45}, "structure": {"cell": {"a": 7.279, "b": 18.375, "c": 5.731}, "sites": [["K", "4b", 0.25, 0.1875, 0], ["Li", "4a", 0, 0, 0.2988], ["Li", "4b", 0.25, 0.3908, 0.233], ["V", "4b", 0.25, 0.3793, 0.7329], ["S", "4b", 0.25, 0.2896, 0.5009], ["S", "4b", 0.25, 0.4796, 0.5341], ["S", "8c", 0.0099, 0.3776, 0.9513]], "relaxed_in": "r²SCAN+rVV10", "starting_structure": "a guess, made by putting other elements into another crystal's structure, and relaxing or resizing it with learned potentials"}, "ground_state": {"method": "r²SCAN+rVV10", "program": "dft", "energy_above_hull_meV_per_atom": 19, "band_gap_eV": 1.67, "magnetic_order": "none"}, "notes_on_the_results": {"notes": ["The conduction bands are as low at Γ, to within 0.01 eV.", "Spin–orbit coupling doesn't change the gap in r²SCAN on this structure, and so is taken not to change HSE06's."]}, "run_times": {"this_property": ["HSE06 single point with band energies (16 atoms, 36 k-points, bands at 3 k-points): 30 s on 16 vCPUs (Intel Xeon).", "r²SCAN single point, 2 runs (16 atoms): 17 s (24 k-points) and 36 s (120 k-points) on 4 vCPUs (Intel Xeon).", "r²SCAN single point with band energies (16 atoms, 24 k-points, bands at 49 k-points): 15 s on 16 vCPUs (Intel Xeon).", "r²SCAN single point with band energies (16 atoms, 24 k-points, bands at 4 k-points): 18 s on 4 vCPUs (Intel Xeon).", "r²SCAN+SOC single point with band energies (16 atoms, 24 k-points, with a search for the band edges over many further k-points): 59 s on 16 vCPUs (Intel Xeon).", "Together these used 32 vCPU-minutes.", "Of these, the runs added for a study of the band edges with spin–orbit coupling (methods run: r²SCAN, r²SCAN+SOC) used 24 vCPU-minutes.", "A calculation may also rest on runs that weren't added for it."]}}